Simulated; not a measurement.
{"material": "amorphous Si₇₂Y₂₈ oxide", "family": "silicate, aluminate and oxynitride glasses", "design": {"Al": 0, "Mg": 0, "Sr": 0, "La": 0, "Y": 28, "Sc": 0, "Ta": 0, "Ti": 0, "nitrogen": 0}, "nominal_atomic_percent": {"Si": 25.18, "Y": 9.79, "O": 65.03}, "method": "One small cell of this glass, which a learned potential quenched from the melt. r²SCAN in the DFT code relaxed the atoms without spin, in a cell whose volume the potential had set, and HSE06 was run on the result. A gap lies between a cell's highest filled and lowest empty levels at Γ, so tail and defect states count. The formation energy is from the elements' crystals and O₂ and N₂ molecules, with no correction. The quench is many orders of magnitude faster than any real melt's, and the glass has no hydrogen or pores, so a deposited film may be denser or lighter. This composition may crystallise or unmix when it is really melted.", "check_against_measurements": "None of these values has been checked against measurements.", "atoms_in_the_cell": {"O": 52, "Si": 20, "Y": 8}, "shows_crystalline_order": false, "formation_energy_ev_per_atom": -3.148, "r2scan_gap_ev": 4.905, "hse06_gap_ev": 6.004, "relaxation": {"converged": true, "steps": 7, "energy_change_ev": -0.116, "largest_force_left_ev_per_angstrom": 0.05}, "structure_from_the_learned_potential": {"cubic_cell_side_angstrom": 10.485, "positions_angstrom": {"O": [[6.999, 0.318, 4.899], [6.317, 2.832, 5.38], [9.622, 7.029, 9.302], [2.378, 4.794, 6.358], [2.513, 7.235, 2.763], [4.428, 8.922, 1.406], [2.516, 7.227, 5.301], [2.751, 2.273, 5.04], [0.865, 8.049, 0.732], [0.097, 0.621, 3.453], [9.536, 5.997, 1.124], [0.754, 8.683, 3.892], [8.835, 8.615, 0.738], [6.162, 2.001, 2.931], [2.856, 4.322, 1.23], [3.919, 2.605, 7.361], [3.764, 2.122, 10.402], [2.819, 0.598, 8.483], [7.465, 9.727, 7.445], [5.435, 3.813, 0.869], [8.583, 2.232, 3.87], [8.962, 3.73, 9.703], [8.569, 6.548, 7.015], [7.505, 0.017, 10.006], [0.739, 7.009, 7.082], [1.59, 5.71, 9.625], [1.414, 0.109, 5.602], [7.866, 6.229, 4.052], [3.337, 10.373, 3.667], [1.433, 2.629, 9.393], [7.451, 4.227, 2.135], [6.175, 5.857, 6.054], [4.018, 0.225, 6.161], [3.994, 4.655, 9.368], [1.796, 0.456, 0.509], [8.976, 0.838, 1.469], [6.989, 9.771, 2.123], [0.497, 5.974, 4.017], [9.328, 9.731, 5.493], [10.316, 4.773, 7.84], [5.317, 7.186, 3.817], [3.761, 7.104, 10.344], [6.659, 5.811, 8.738], [9.93, 2.338, 7.396], [5.512, 0.646, 8.332], [10.306, 3.08, 2.15], [5.716, 8.741, 9.392], [6.016, 6.852, 0.908], [7.84, 4.041, 7.255], [4.973, 4.349, 3.37], [3.272, 6.73, 7.819], [6.924, 8.383, 5.274]], "Si": [[9.624, 1.7, 2.672], [2.885, 0.655, 5.029], [6.573, 10.012, 8.8], [1.505, 7.194, 4.014], [7.741, 9.659, 5.858], [9.93, 7.469, 0.394], [7.043, 1.877, 4.355], [6.597, 6.842, 4.758], [6.016, 3.552, 2.407], [2.393, 1.386, 9.869], [4.145, 1.029, 7.596], [0.211, 10.021, 4.665], [7.26, 5.574, 7.291], [3.106, 6.045, 9.287], [9.967, 6.39, 7.849], [3.926, 3.689, 0.195], [8.073, 10.034, 0.989], [5.101, 8.016, 0.217], [9.169, 3.56, 8.083], [2.202, 6.392, 6.645]], "Y": [[9.293, 4.952, 3.227], [7.467, 5.311, 0.137], [4.42, 3.792, 5.542], [2.164, 9.325, 1.823], [1.537, 2.884, 7.118], [4.197, 6.092, 2.19], [0.598, 4.174, 0.257], [5.421, 9.434, 3.416]]}}, "structure_relaxed_by_dft": {"cubic_cell_side_angstrom": 10.485, "positions_angstrom": {"O": [[6.948, 0.315, 4.901], [6.322, 2.818, 5.378], [9.635, 6.989, 9.311], [2.387, 4.827, 6.357], [2.54, 7.26, 2.783], [4.411, 8.913, 1.396], [2.534, 7.257, 5.318], [2.747, 2.257, 5.05], [0.876, 8.029, 0.728], [0.104, 0.612, 3.436], [9.541, 5.996, 1.144], [0.73, 8.672, 3.892], [8.839, 8.611, 0.728], [6.153, 1.99, 2.932], [2.856, 4.318, 1.195], [3.923, 2.597, 7.371], [3.801, 2.107, 10.391], [2.826, 0.576, 8.507], [7.444, 9.696, 7.424], [5.436, 3.837, 0.883], [8.575, 2.181, 3.883], [8.964, 3.784, 9.679], [8.58, 6.574, 7.02], [7.537, 0.028, 9.967], [0.756, 7.027, 7.091], [1.603, 5.673, 9.59], [1.408, 0.095, 5.592], [7.869, 6.196, 4.105], [3.338, 10.357, 3.673], [1.481, 2.653, 9.389], [7.448, 4.216, 2.186], [6.171, 5.897, 6.089], [4.006, 0.225, 6.174], [4.015, 4.657, 9.362], [1.793, 0.496, 0.525], [8.976, 0.825, 1.462], [6.964, 9.766, 2.062], [0.538, 5.971, 4.029], [9.307, 9.755, 5.466], [10.308, 4.772, 7.776], [5.324, 7.16, 3.816], [3.746, 7.089, 10.357], [6.667, 5.88, 8.762], [9.892, 2.345, 7.388], [5.516, 0.644, 8.333], [10.284, 3.076, 2.178], [5.73, 8.742, 9.413], [5.999, 6.851, 0.933], [7.816, 4.084, 7.266], [4.956, 4.33, 3.384], [3.296, 6.748, 7.827], [6.931, 8.394, 5.217]], "Si": [[9.614, 1.688, 2.667], [2.883, 0.639, 5.031], [6.573, 10.001, 8.787], [1.525, 7.208, 4.031], [7.726, 9.664, 5.835], [9.941, 7.462, 0.384], [7.03, 1.867, 4.347], [6.597, 6.831, 4.769], [6.009, 3.543, 2.422], [2.41, 1.391, 9.876], [4.132, 1.019, 7.608], [0.206, 10.021, 4.657], [7.261, 5.625, 7.323], [3.116, 6.037, 9.279], [9.981, 6.389, 7.845], [3.939, 3.681, 0.177], [8.076, 10.033, 0.958], [5.092, 7.998, 0.214], [9.148, 3.58, 8.062], [2.217, 6.421, 6.662]], "Y": [[9.307, 4.979, 3.237], [7.457, 5.282, 0.154], [4.416, 3.774, 5.574], [2.157, 9.336, 1.801], [1.497, 2.931, 7.123], [4.181, 6.065, 2.182], [0.602, 4.163, 0.264], [5.418, 9.402, 3.388]]}}, "run_times": ["a learned potential's quench at 7 K/ps in LAMMPS, 4 melts to a run, 4 runs (398 to 403 atoms): 2,765 to 2,810 s each on 4 vCPUs (AMD EPYC).", "a learned potential's quench of 6 small cells in LAMMPS (80 atoms): 167 s on 4 vCPUs (AMD EPYC).", "r²SCAN relaxation, 6 runs (80 atoms): 29 to 70 s each on 16 vCPUs (Intel Xeon).", "r²SCAN single point, 6 runs (80 atoms): 7 to 16 s each on 16 vCPUs (Intel Xeon).", "HSE06 single point, 6 runs (80 atoms): 14 to 29 s each on 16 vCPUs (Intel Xeon)."]}